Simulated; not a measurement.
{"series": "Thermal ALD from Ti(CH3)Cl3 and SiH4 and then H2", "what_changes": "the film or its face", "about": "These values are gathered from the members' own records, and the series may have further members that aren't given here. A pair of members is compared in the methods that have both. The methods disagree on it if two put it in opposite orders, each by more than any stated margin, and it's otherwise too close to tell if one is within that margin. Signs are counted likewise. A percentage is null where the mean size is within the margin. Agreement between methods doesn't show that they're right.", "quantities": [{"quantity": "the lowest temperature at which the film grows, limited or not, in K", "methods_and_checks": ["Our own mean-field simulations of thermal ALD on one face of the film, every 25 °C from 50 to 650 °C, with rate constants from plane-wave DFT: rev-vdW-DF2's structures and vibrations, and each functional's single points. Doses are 10 Pa of the precursor for 2 s and 100 Pa of each co-reactant for 10 s. optB88-vdW is close kin to rev-vdW-DF2, and RPBE has no dispersion, which can give a molecule a false barrier to landing. The model has only the film's own surface and buries free carbon only where a quantity says so, so it can miss the decomposition that ends a real window. It assumes that by-products never return, so that an uphill cycle can run, that a dose of Si or B limits itself, and that just one layer of a compound film can react in a cycle, and mixes freely. It also assumes that H and a co-reactant's own species don't crowd the precursor's, though in DFT's layers they do. Many windows rest on that, so a note gives rev-vdW-DF2's value with shared crowding where it differs. Each cycle has its own list of steps, whose choice can change a carbon-bearing precursor's growth hundreds of times, and decide whether there is any. A full layer can jam, since a step's products need their whole size in it, which can give a false lack of growth. Growth can be very sensitive to those sizes: making one residue 7% smaller cut one cycle's a hundredfold, and giving fragments that differ only in H their own sizes, in place of one, moved some onsets by over 200 K, in several functionals alike. Growth counts as the film's where it's near its composition, the precursor doesn't go on depositing with its residues, and no one foreign solid stays favoured, with over one atom a nm² of its foreign elements on the face, through all the doses (in unlimited growth, the precursor's) of the last cycle, or of most of the last ones where they swing. One usually is after some dose, so a real film may be impure. Growth doesn't count as self-limited where a longer dose of the precursor, or of a co-reactant with Al or Zn, was found to raise the deposit steeply, to several layers. All four functionals put every checked deposition from a halide, a carbonyl or RuO4 too far uphill, by about half of its enthalpy's mean size, so a lack of growth, or etching, may be false even where they agree. This model missed our pass mark against published processes (70% of each outcome right, and temperatures within 50 K, better than guessing their median and 75% in order). So did an earlier version, whose cases guided its changes. It ran at its own doses, on flat faces, and is fitted to no case, but wasn't built blind to any. Growth counted, self-limited or not, at any temperature that the paper tried, unless one foreign solid stayed favoured. The figures are rev-vdW-DF2's. Its new cases are too few for a pass. Of 6 processes that grew the metal, it grew it in 3, but all of those are just old cases with one more dose. In 6 that grew an oxide or a nitride, it grew no metal, but nothing else either. For 7 precursors, its temperatures of decomposition were a mean 219 K from the published ones (42% of the absolute temperature; +162 K with its sign), or 120 K (23%; +40 K) if their carbon can become graphite, against 85 K for guessing their median. Many of the published ones are only upper bounds, and one is disputed. On the old cases, which are no test of the changes, it grew the metal in 19 of the 24 that did (RPBE in 4, and rev-vdW-DF2 in 2 if every adsorbate crowds every other), and wrongly in 3 of the 11 that didn't. It was off by 78 K (16%; +58 K) in 18 lowest reported temperatures of growth, against 47 K for guessing, and by 267 K (50%; +255 K) in 8 of decomposition, or 126 K (24%; +37 K) with graphite, against 86 K. Temperatures outside 50 to 650 °C count as those ends, and without graphite 9 of the 15 precursors didn't decompose below 650 °C. Most of the processes that grew the metal burn the ligands of Ru, Rh or Ir, and none confirms the model's growth from a chloride, or of a silicide or an aluminide. The model also missed our pass mark on published processes for Co, Cu, Ni, Pt, W and four nitrides, with no silicide or aluminide among them. They were listed beforehand, but the model was then changed after runs on closely related cycles, and a few weren't calculated. In rev-vdW-DF2 it grew the metal in 13 of 15 that did (7 if every adsorbate crowds every other, and 4 in RPBE), though two of those were only a Cu precursor's own decomposition. The count stayed at 13 until more of nitrogen's steps were added, which made it 14, but that came after these results had been seen, so the gain is no test. It grew the metal in just 2 of 12 more that had been set aside as poorer tests. It grew a conducting nitride in 2 of 10 that did, and only from 450 °C. Of 28 that gave an oxide, another nitride or nothing, it wrongly grew the conductor in 11 (4 with that crowding), and nothing in 14. With O₂ or O₃ as the only co-reactant, all 12 processes of Co, Cu, Ni and W really gave oxides, but it gave the metal in 7. It was off by a mean 122 K (23% of the absolute temperature; +89 K with its sign) in 11 lowest reported temperatures of growth, most of all on the nitrides, against 79 K for guessing their median. In 11 temperatures of decomposition, many only bounds and none on Cu or Ni, it was off by 264 K (51%; +264 K), or 135 K (26%; +84 K) with graphite, against 66 K. Those figures count as 650 °C the 2 that didn't grow below that, and the 7 that didn't decompose (1 with graphite)."], "members": [{"member": "C49-TiSi₂(021)", "note": "None up to 923 K in rev-vdW-DF2, r²SCAN+rVV10, optB88-vdW and RPBE. The cycles already deposit from 573 K in rev-vdW-DF2 (solid SiC), 773 K in r²SCAN+rVV10 (solid SiC) and 598 K in optB88-vdW (solid SiC), and only the favouring of that solid keeps this from counting. How much of it would form wasn't calculated. The precursor's carbon has no sink in the model's main runs, so any that stays shuts the face, and limits the growth by assumption. A lack of deposition by the precursor alone, or a window's upper end, is therefore no sign that it's stable. In the other limit, if its carbon can also become graphite with no barrier, which may be too easy, the precursor alone first goes on depositing at 200 °C in rev-vdW-DF2. Only bare C atoms and chains become graphite, so any other fragments can jam the face, and delay that by over 100 K. In optB88-vdW the equations couldn't be integrated at some temperatures up to 400 °C, which count as giving no growth."}, {"member": "C54-TiSi₂(111)", "note": "None up to 923 K in rev-vdW-DF2, r²SCAN+rVV10, optB88-vdW and RPBE. How much of it would form wasn't calculated. The precursor's carbon has no sink in the model's main runs, so any that stays shuts the face, and limits the growth by assumption. A lack of deposition by the precursor alone, or a window's upper end, is therefore no sign that it's stable. In the other limit, if its carbon can also become graphite with no barrier, which may be too easy, the precursor alone first goes on depositing at 200 °C in rev-vdW-DF2. Only bare C atoms and chains become graphite, so any other fragments can jam the face, and delay that by over 100 K. TiCl3 leaves as fast as its vapour pressure in the model allows at 200 to 225 °C in r²SCAN+rVV10. That rate is an upper bound, and the pressure can be several powers of ten off, so any etching, onset or end of growth there is unsure. Near or below the simulated amounts of C* and Si*, DFT's layers rebuild the face or react, so their saturation is unsure, and a real face may go on reacting."}, {"member": "C54-TiSi₂(131)", "note": "With shared crowding, 648 K. At 325 °C rev-vdW-DF2 favours solid C after Ti(CH3)Cl3, by 1.00 eV an atom; and SiC after SiH4, by 0.88 eV an atom. The model keeps such atoms on top, for another dose to remove, so a real film may be less pure, or that solid. Any metal from the precursor by itself grows at this compound face's rates, though it would soon cover the face, so such growth may be false. The precursor's carbon has no sink in the model's main runs, so any that stays shuts the face, and limits the growth by assumption. A lack of deposition by the precursor alone, or a window's upper end, is therefore no sign that it's stable. In the other limit, if its carbon can also become graphite with no barrier, which may be too easy, the precursor alone first goes on depositing at 275 °C in rev-vdW-DF2. Only bare C atoms and chains become graphite, so any other fragments can jam the face, and delay that by over 100 K. That rate is an upper bound, and the pressure can be several powers of ten off, so any etching, onset or end of growth there is unsure. Growth counts as self-limited at 450 to 650 °C in optB88-vdW, though it's unlimited at a lower temperature. Only thresholds tell the two apart, so it may still rise in step with the dose. Growth counts as self-limited at 375 to 400 °C in optB88-vdW, but may not be saturated, since at up to 100 K less the deposit rises steeply with a longer dose. Near or below the simulated amounts of Si*, DFT's layers rebuild the face or react, so their saturation is unsure, and a real face may go on reacting.", "rev-vdW-DF2": 523.0, "optB88-vdW": 523.0, "RPBE": 548.0}, {"member": "Ti₅Si₃(0001)", "note": "None up to 923 K in rev-vdW-DF2, r²SCAN+rVV10 and optB88-vdW. Any metal from the precursor by itself grows at this compound face's rates, though it would soon cover the face, so such growth may be false. The precursor's carbon has no sink in the model's main runs, so any that stays shuts the face, and limits the growth by assumption. A lack of deposition by the precursor alone, or a window's upper end, is therefore no sign that it's stable. In the other limit, if its carbon can also become graphite with no barrier, which may be too easy, the precursor alone first goes on depositing at 425 °C in rev-vdW-DF2. Only bare C atoms and chains become graphite, so any other fragments can jam the face, and delay that by over 100 K. TiCl3 leaves as fast as its vapour pressure in the model allows at 200 °C in r²SCAN+rVV10. That rate is an upper bound, and the pressure can be several powers of ten off, so any etching, onset or end of growth there is unsure. Near or below the simulated amounts of C*, DFT's layers rebuild the face or react, so their saturation is unsure, and a real face may go on reacting.", "RPBE": 448.0}]}, {"quantity": "the lowest temperature at which the precursor by itself goes on depositing its metal, or a carbide, nitride, oxide or phosphide of it, in K", "methods_and_checks": ["Our own mean-field simulations of thermal ALD on one face of the film, every 25 °C from 50 to 650 °C, with rate constants from plane-wave DFT: rev-vdW-DF2's structures and vibrations, and each functional's single points. Doses are 10 Pa of the precursor for 2 s and 100 Pa of each co-reactant for 10 s. optB88-vdW is close kin to rev-vdW-DF2, and RPBE has no dispersion, which can give a molecule a false barrier to landing. The model has only the film's own surface and buries free carbon only where a quantity says so, so it can miss the decomposition that ends a real window. It assumes that by-products never return, so that an uphill cycle can run, that a dose of Si or B limits itself, and that just one layer of a compound film can react in a cycle, and mixes freely. It also assumes that H and a co-reactant's own species don't crowd the precursor's, though in DFT's layers they do. Many windows rest on that, so a note gives rev-vdW-DF2's value with shared crowding where it differs. Each cycle has its own list of steps, whose choice can change a carbon-bearing precursor's growth hundreds of times, and decide whether there is any. A full layer can jam, since a step's products need their whole size in it, which can give a false lack of growth. Growth can be very sensitive to those sizes: making one residue 7% smaller cut one cycle's a hundredfold, and giving fragments that differ only in H their own sizes, in place of one, moved some onsets by over 200 K, in several functionals alike. Growth counts as the film's where it's near its composition, the precursor doesn't go on depositing with its residues, and no one foreign solid stays favoured, with over one atom a nm² of its foreign elements on the face, through all the doses (in unlimited growth, the precursor's) of the last cycle, or of most of the last ones where they swing. One usually is after some dose, so a real film may be impure. Growth doesn't count as self-limited where a longer dose of the precursor, or of a co-reactant with Al or Zn, was found to raise the deposit steeply, to several layers. All four functionals put every checked deposition from a halide, a carbonyl or RuO4 too far uphill, by about half of its enthalpy's mean size, so a lack of growth, or etching, may be false even where they agree. This model missed our pass mark against published processes (70% of each outcome right, and temperatures within 50 K, better than guessing their median and 75% in order). So did an earlier version, whose cases guided its changes. It ran at its own doses, on flat faces, and is fitted to no case, but wasn't built blind to any. Growth counted, self-limited or not, at any temperature that the paper tried, unless one foreign solid stayed favoured. The figures are rev-vdW-DF2's. Its new cases are too few for a pass. Of 6 processes that grew the metal, it grew it in 3, but all of those are just old cases with one more dose. In 6 that grew an oxide or a nitride, it grew no metal, but nothing else either. For 7 precursors, its temperatures of decomposition were a mean 219 K from the published ones (42% of the absolute temperature; +162 K with its sign), or 120 K (23%; +40 K) if their carbon can become graphite, against 85 K for guessing their median. Many of the published ones are only upper bounds, and one is disputed. On the old cases, which are no test of the changes, it grew the metal in 19 of the 24 that did (RPBE in 4, and rev-vdW-DF2 in 2 if every adsorbate crowds every other), and wrongly in 3 of the 11 that didn't. It was off by 78 K (16%; +58 K) in 18 lowest reported temperatures of growth, against 47 K for guessing, and by 267 K (50%; +255 K) in 8 of decomposition, or 126 K (24%; +37 K) with graphite, against 86 K. Temperatures outside 50 to 650 °C count as those ends, and without graphite 9 of the 15 precursors didn't decompose below 650 °C. Most of the processes that grew the metal burn the ligands of Ru, Rh or Ir, and none confirms the model's growth from a chloride, or of a silicide or an aluminide. The model also missed our pass mark on published processes for Co, Cu, Ni, Pt, W and four nitrides, with no silicide or aluminide among them. They were listed beforehand, but the model was then changed after runs on closely related cycles, and a few weren't calculated. In rev-vdW-DF2 it grew the metal in 13 of 15 that did (7 if every adsorbate crowds every other, and 4 in RPBE), though two of those were only a Cu precursor's own decomposition. The count stayed at 13 until more of nitrogen's steps were added, which made it 14, but that came after these results had been seen, so the gain is no test. It grew the metal in just 2 of 12 more that had been set aside as poorer tests. It grew a conducting nitride in 2 of 10 that did, and only from 450 °C. Of 28 that gave an oxide, another nitride or nothing, it wrongly grew the conductor in 11 (4 with that crowding), and nothing in 14. With O₂ or O₃ as the only co-reactant, all 12 processes of Co, Cu, Ni and W really gave oxides, but it gave the metal in 7. It was off by a mean 122 K (23% of the absolute temperature; +89 K with its sign) in 11 lowest reported temperatures of growth, most of all on the nitrides, against 79 K for guessing their median. In 11 temperatures of decomposition, many only bounds and none on Cu or Ni, it was off by 264 K (51%; +264 K), or 135 K (26%; +84 K) with graphite, against 66 K. Those figures count as 650 °C the 2 that didn't grow below that, and the 7 that didn't decompose (1 with graphite)."], "members": [{"member": "C49-TiSi₂(021)", "note": "No temperature can be given in rev-vdW-DF2, r²SCAN+rVV10, optB88-vdW and RPBE. With shared crowding, 598 K. The precursor's carbon has no sink in the model's main runs, so any that stays shuts the face, and limits the growth by assumption. A lack of deposition by the precursor alone, or a window's upper end, is therefore no sign that it's stable. In the other limit, if its carbon can also become graphite with no barrier, which may be too easy, the precursor alone first goes on depositing at 200 °C in rev-vdW-DF2. Only bare C atoms and chains become graphite, so any other fragments can jam the face, and delay that by over 100 K. In optB88-vdW the equations couldn't be integrated at some temperatures up to 400 °C, which count as giving no growth."}, {"member": "C54-TiSi₂(111)", "note": "No temperature can be given in rev-vdW-DF2, r²SCAN+rVV10, optB88-vdW and RPBE. The precursor's carbon has no sink in the model's main runs, so any that stays shuts the face, and limits the growth by assumption. A lack of deposition by the precursor alone, or a window's upper end, is therefore no sign that it's stable. In the other limit, if its carbon can also become graphite with no barrier, which may be too easy, the precursor alone first goes on depositing at 200 °C in rev-vdW-DF2. Only bare C atoms and chains become graphite, so any other fragments can jam the face, and delay that by over 100 K. Near or below the simulated amounts of C*, DFT's layers rebuild the face or react, so their saturation is unsure, and a real face may go on reacting."}, {"member": "C54-TiSi₂(131)", "note": "No temperature can be given in rev-vdW-DF2 and r²SCAN+rVV10. With shared crowding, 523 K. Any metal from the precursor by itself grows at this compound face's rates, though it would soon cover the face, so such growth may be false. The precursor's carbon has no sink in the model's main runs, so any that stays shuts the face, and limits the growth by assumption. A lack of deposition by the precursor alone, or a window's upper end, is therefore no sign that it's stable. In the other limit, if its carbon can also become graphite with no barrier, which may be too easy, the precursor alone first goes on depositing at 275 °C in rev-vdW-DF2. Only bare C atoms and chains become graphite, so any other fragments can jam the face, and delay that by over 100 K. TiCl3 leaves as fast as its vapour pressure in the model allows at 200 to 225 °C in r²SCAN+rVV10; 225 to 250 °C in optB88-vdW. That rate is an upper bound, and the pressure can be several powers of ten off, so any etching, onset or end of growth there is unsure.", "optB88-vdW": 573.0, "RPBE": 598.0}, {"member": "Ti₅Si₃(0001)", "note": "Any metal from the precursor by itself grows at this compound face's rates, though it would soon cover the face, so such growth may be false. The precursor's carbon has no sink in the model's main runs, so any that stays shuts the face, and limits the growth by assumption. A lack of deposition by the precursor alone, or a window's upper end, is therefore no sign that it's stable. In the other limit, if its carbon can also become graphite with no barrier, which may be too easy, the precursor alone first goes on depositing at 425 °C in rev-vdW-DF2. Only bare C atoms and chains become graphite, so any other fragments can jam the face, and delay that by over 100 K. TiCl3 leaves as fast as its vapour pressure in the model allows at 200 °C in r²SCAN+rVV10. That rate is an upper bound, and the pressure can be several powers of ten off, so any etching, onset or end of growth there is unsure. Near or below the simulated amounts of C*, DFT's layers rebuild the face or react, so their saturation is unsure, and a real face may go on reacting.", "r²SCAN+rVV10": 773.0, "optB88-vdW": 648.0, "RPBE": 598.0}]}, {"quantity": "the lowest temperature at which one dose of the precursor by itself leaves a C atom a nm² in broken ligands, in K", "methods_and_checks": ["Our own mean-field simulations of thermal ALD on one face of the film, every 25 °C from 50 to 650 °C, with rate constants from plane-wave DFT: rev-vdW-DF2's structures and vibrations, and each functional's single points. Doses are 10 Pa of the precursor for 2 s and 100 Pa of each co-reactant for 10 s. optB88-vdW is close kin to rev-vdW-DF2, and RPBE has no dispersion, which can give a molecule a false barrier to landing. The model has only the film's own surface and buries free carbon only where a quantity says so, so it can miss the decomposition that ends a real window. It assumes that by-products never return, so that an uphill cycle can run, that a dose of Si or B limits itself, and that just one layer of a compound film can react in a cycle, and mixes freely. It also assumes that H and a co-reactant's own species don't crowd the precursor's, though in DFT's layers they do. Many windows rest on that, so a note gives rev-vdW-DF2's value with shared crowding where it differs. Each cycle has its own list of steps, whose choice can change a carbon-bearing precursor's growth hundreds of times, and decide whether there is any. A full layer can jam, since a step's products need their whole size in it, which can give a false lack of growth. Growth can be very sensitive to those sizes: making one residue 7% smaller cut one cycle's a hundredfold, and giving fragments that differ only in H their own sizes, in place of one, moved some onsets by over 200 K, in several functionals alike. Growth counts as the film's where it's near its composition, the precursor doesn't go on depositing with its residues, and no one foreign solid stays favoured, with over one atom a nm² of its foreign elements on the face, through all the doses (in unlimited growth, the precursor's) of the last cycle, or of most of the last ones where they swing. One usually is after some dose, so a real film may be impure. Growth doesn't count as self-limited where a longer dose of the precursor, or of a co-reactant with Al or Zn, was found to raise the deposit steeply, to several layers. All four functionals put every checked deposition from a halide, a carbonyl or RuO4 too far uphill, by about half of its enthalpy's mean size, so a lack of growth, or etching, may be false even where they agree. This model missed our pass mark against published processes (70% of each outcome right, and temperatures within 50 K, better than guessing their median and 75% in order). So did an earlier version, whose cases guided its changes. It ran at its own doses, on flat faces, and is fitted to no case, but wasn't built blind to any. Growth counted, self-limited or not, at any temperature that the paper tried, unless one foreign solid stayed favoured. The figures are rev-vdW-DF2's. Its new cases are too few for a pass. Of 6 processes that grew the metal, it grew it in 3, but all of those are just old cases with one more dose. In 6 that grew an oxide or a nitride, it grew no metal, but nothing else either. For 7 precursors, its temperatures of decomposition were a mean 219 K from the published ones (42% of the absolute temperature; +162 K with its sign), or 120 K (23%; +40 K) if their carbon can become graphite, against 85 K for guessing their median. Many of the published ones are only upper bounds, and one is disputed. On the old cases, which are no test of the changes, it grew the metal in 19 of the 24 that did (RPBE in 4, and rev-vdW-DF2 in 2 if every adsorbate crowds every other), and wrongly in 3 of the 11 that didn't. It was off by 78 K (16%; +58 K) in 18 lowest reported temperatures of growth, against 47 K for guessing, and by 267 K (50%; +255 K) in 8 of decomposition, or 126 K (24%; +37 K) with graphite, against 86 K. Temperatures outside 50 to 650 °C count as those ends, and without graphite 9 of the 15 precursors didn't decompose below 650 °C. Most of the processes that grew the metal burn the ligands of Ru, Rh or Ir, and none confirms the model's growth from a chloride, or of a silicide or an aluminide. The model also missed our pass mark on published processes for Co, Cu, Ni, Pt, W and four nitrides, with no silicide or aluminide among them. They were listed beforehand, but the model was then changed after runs on closely related cycles, and a few weren't calculated. In rev-vdW-DF2 it grew the metal in 13 of 15 that did (7 if every adsorbate crowds every other, and 4 in RPBE), though two of those were only a Cu precursor's own decomposition. The count stayed at 13 until more of nitrogen's steps were added, which made it 14, but that came after these results had been seen, so the gain is no test. It grew the metal in just 2 of 12 more that had been set aside as poorer tests. It grew a conducting nitride in 2 of 10 that did, and only from 450 °C. Of 28 that gave an oxide, another nitride or nothing, it wrongly grew the conductor in 11 (4 with that crowding), and nothing in 14. With O₂ or O₃ as the only co-reactant, all 12 processes of Co, Cu, Ni and W really gave oxides, but it gave the metal in 7. It was off by a mean 122 K (23% of the absolute temperature; +89 K with its sign) in 11 lowest reported temperatures of growth, most of all on the nitrides, against 79 K for guessing their median. In 11 temperatures of decomposition, many only bounds and none on Cu or Ni, it was off by 264 K (51%; +264 K), or 135 K (26%; +84 K) with graphite, against 66 K. Those figures count as 650 °C the 2 that didn't grow below that, and the 7 that didn't decompose (1 with graphite)."], "members": [{"member": "C49-TiSi₂(021)", "note": "None up to 923 K in RPBE. Perhaps lower in rev-vdW-DF2, r²SCAN+rVV10 and optB88-vdW. With shared crowding, 473 K. The precursor's carbon has no sink in the model's main runs, so any that stays shuts the face, and limits the growth by assumption. A lack of deposition by the precursor alone, or a window's upper end, is therefore no sign that it's stable. In the other limit, if its carbon can also become graphite with no barrier, which may be too easy, the precursor alone first goes on depositing at 200 °C in rev-vdW-DF2. Only bare C atoms and chains become graphite, so any other fragments can jam the face, and delay that by over 100 K. In optB88-vdW the equations couldn't be integrated at some temperatures up to 400 °C, which count as giving no growth.", "rev-vdW-DF2": 323.0, "r²SCAN+rVV10": 323.0, "optB88-vdW": 323.0}, {"member": "C54-TiSi₂(111)", "note": "None up to 923 K in RPBE. Perhaps lower in rev-vdW-DF2, r²SCAN+rVV10 and optB88-vdW. The precursor's carbon has no sink in the model's main runs, so any that stays shuts the face, and limits the growth by assumption. A lack of deposition by the precursor alone, or a window's upper end, is therefore no sign that it's stable. In the other limit, if its carbon can also become graphite with no barrier, which may be too easy, the precursor alone first goes on depositing at 200 °C in rev-vdW-DF2. Only bare C atoms and chains become graphite, so any other fragments can jam the face, and delay that by over 100 K. Near or below the simulated amounts of C*, DFT's layers rebuild the face or react, so their saturation is unsure, and a real face may go on reacting.", "rev-vdW-DF2": 323.0, "r²SCAN+rVV10": 323.0, "optB88-vdW": 323.0}, {"member": "C54-TiSi₂(131)", "note": "Perhaps lower in rev-vdW-DF2, r²SCAN+rVV10, optB88-vdW and RPBE. Any metal from the precursor by itself grows at this compound face's rates, though it would soon cover the face, so such growth may be false. The precursor's carbon has no sink in the model's main runs, so any that stays shuts the face, and limits the growth by assumption. A lack of deposition by the precursor alone, or a window's upper end, is therefore no sign that it's stable. In the other limit, if its carbon can also become graphite with no barrier, which may be too easy, the precursor alone first goes on depositing at 275 °C in rev-vdW-DF2. Only bare C atoms and chains become graphite, so any other fragments can jam the face, and delay that by over 100 K. TiCl3 leaves as fast as its vapour pressure in the model allows at 200 to 225 °C in r²SCAN+rVV10; 225 to 250 °C in optB88-vdW. That rate is an upper bound, and the pressure can be several powers of ten off, so any etching, onset or end of growth there is unsure.", "rev-vdW-DF2": 323.0, "r²SCAN+rVV10": 323.0, "optB88-vdW": 323.0, "RPBE": 323.0}, {"member": "Ti₅Si₃(0001)", "note": "Perhaps lower in rev-vdW-DF2, r²SCAN+rVV10, optB88-vdW and RPBE. Any metal from the precursor by itself grows at this compound face's rates, though it would soon cover the face, so such growth may be false. The precursor's carbon has no sink in the model's main runs, so any that stays shuts the face, and limits the growth by assumption. A lack of deposition by the precursor alone, or a window's upper end, is therefore no sign that it's stable. In the other limit, if its carbon can also become graphite with no barrier, which may be too easy, the precursor alone first goes on depositing at 425 °C in rev-vdW-DF2. Only bare C atoms and chains become graphite, so any other fragments can jam the face, and delay that by over 100 K. TiCl3 leaves as fast as its vapour pressure in the model allows at 200 °C in r²SCAN+rVV10. That rate is an upper bound, and the pressure can be several powers of ten off, so any etching, onset or end of growth there is unsure. Near or below the simulated amounts of C*, DFT's layers rebuild the face or react, so their saturation is unsure, and a real face may go on reacting.", "rev-vdW-DF2": 323.0, "r²SCAN+rVV10": 323.0, "optB88-vdW": 323.0, "RPBE": 323.0}], "agreement": {"margin": 25.0, "all methods but RPBE": {"on_each_member's_sign": {"agree": 4, "disagree": 0}, "on_each_pair's_order": {"agree": 0, "disagree": 0, "too_close_to_tell": 6}}, "all methods": {"on_each_member's_sign": {"agree": 4, "disagree": 0}, "on_each_pair's_order": {"agree": 0, "disagree": 0, "too_close_to_tell": 6}}, "r²SCAN+rVV10 against rev-vdW-DF2": {"on_each_member's_sign": {"agree": 4, "disagree": 0}, "on_each_pair's_order": {"agree": 0, "disagree": 0, "too_close_to_tell": 6}, "mean_difference": 0.0, "mean_absolute_difference_as_percent_of_the_mean_size": 0.0, "mean_absolute_difference_in_changes_between_members_as_percent_of_their_mean_size": null}, "optB88-vdW against rev-vdW-DF2": {"on_each_member's_sign": {"agree": 4, "disagree": 0}, "on_each_pair's_order": {"agree": 0, "disagree": 0, "too_close_to_tell": 6}, "mean_difference": 0.0, "mean_absolute_difference_as_percent_of_the_mean_size": 0.0, "mean_absolute_difference_in_changes_between_members_as_percent_of_their_mean_size": null}, "RPBE against rev-vdW-DF2": {"on_each_member's_sign": {"agree": 2, "disagree": 0}, "on_each_pair's_order": {"agree": 0, "disagree": 0, "too_close_to_tell": 1}, "mean_difference": 0.0, "mean_absolute_difference_as_percent_of_the_mean_size": 0.0, "mean_absolute_difference_in_changes_between_members_as_percent_of_their_mean_size": null}}}, {"quantity": "the lowest temperature at which the precursor by itself goes on depositing if its carbon can also become graphite with no barrier, in K", "methods_and_checks": ["Our own mean-field simulations of thermal ALD on one face of the film, every 25 °C from 50 to 650 °C, with rate constants from plane-wave DFT: rev-vdW-DF2's structures and vibrations, and each functional's single points. Doses are 10 Pa of the precursor for 2 s and 100 Pa of each co-reactant for 10 s. optB88-vdW is close kin to rev-vdW-DF2, and RPBE has no dispersion, which can give a molecule a false barrier to landing. The model has only the film's own surface and buries free carbon only where a quantity says so, so it can miss the decomposition that ends a real window. It assumes that by-products never return, so that an uphill cycle can run, that a dose of Si or B limits itself, and that just one layer of a compound film can react in a cycle, and mixes freely. It also assumes that H and a co-reactant's own species don't crowd the precursor's, though in DFT's layers they do. Many windows rest on that, so a note gives rev-vdW-DF2's value with shared crowding where it differs. Each cycle has its own list of steps, whose choice can change a carbon-bearing precursor's growth hundreds of times, and decide whether there is any. A full layer can jam, since a step's products need their whole size in it, which can give a false lack of growth. Growth can be very sensitive to those sizes: making one residue 7% smaller cut one cycle's a hundredfold, and giving fragments that differ only in H their own sizes, in place of one, moved some onsets by over 200 K, in several functionals alike. Growth counts as the film's where it's near its composition, the precursor doesn't go on depositing with its residues, and no one foreign solid stays favoured, with over one atom a nm² of its foreign elements on the face, through all the doses (in unlimited growth, the precursor's) of the last cycle, or of most of the last ones where they swing. One usually is after some dose, so a real film may be impure. Growth doesn't count as self-limited where a longer dose of the precursor, or of a co-reactant with Al or Zn, was found to raise the deposit steeply, to several layers. All four functionals put every checked deposition from a halide, a carbonyl or RuO4 too far uphill, by about half of its enthalpy's mean size, so a lack of growth, or etching, may be false even where they agree. This model missed our pass mark against published processes (70% of each outcome right, and temperatures within 50 K, better than guessing their median and 75% in order). So did an earlier version, whose cases guided its changes. It ran at its own doses, on flat faces, and is fitted to no case, but wasn't built blind to any. Growth counted, self-limited or not, at any temperature that the paper tried, unless one foreign solid stayed favoured. The figures are rev-vdW-DF2's. Its new cases are too few for a pass. Of 6 processes that grew the metal, it grew it in 3, but all of those are just old cases with one more dose. In 6 that grew an oxide or a nitride, it grew no metal, but nothing else either. For 7 precursors, its temperatures of decomposition were a mean 219 K from the published ones (42% of the absolute temperature; +162 K with its sign), or 120 K (23%; +40 K) if their carbon can become graphite, against 85 K for guessing their median. Many of the published ones are only upper bounds, and one is disputed. On the old cases, which are no test of the changes, it grew the metal in 19 of the 24 that did (RPBE in 4, and rev-vdW-DF2 in 2 if every adsorbate crowds every other), and wrongly in 3 of the 11 that didn't. It was off by 78 K (16%; +58 K) in 18 lowest reported temperatures of growth, against 47 K for guessing, and by 267 K (50%; +255 K) in 8 of decomposition, or 126 K (24%; +37 K) with graphite, against 86 K. Temperatures outside 50 to 650 °C count as those ends, and without graphite 9 of the 15 precursors didn't decompose below 650 °C. Most of the processes that grew the metal burn the ligands of Ru, Rh or Ir, and none confirms the model's growth from a chloride, or of a silicide or an aluminide. The model also missed our pass mark on published processes for Co, Cu, Ni, Pt, W and four nitrides, with no silicide or aluminide among them. They were listed beforehand, but the model was then changed after runs on closely related cycles, and a few weren't calculated. In rev-vdW-DF2 it grew the metal in 13 of 15 that did (7 if every adsorbate crowds every other, and 4 in RPBE), though two of those were only a Cu precursor's own decomposition. The count stayed at 13 until more of nitrogen's steps were added, which made it 14, but that came after these results had been seen, so the gain is no test. It grew the metal in just 2 of 12 more that had been set aside as poorer tests. It grew a conducting nitride in 2 of 10 that did, and only from 450 °C. Of 28 that gave an oxide, another nitride or nothing, it wrongly grew the conductor in 11 (4 with that crowding), and nothing in 14. With O₂ or O₃ as the only co-reactant, all 12 processes of Co, Cu, Ni and W really gave oxides, but it gave the metal in 7. It was off by a mean 122 K (23% of the absolute temperature; +89 K with its sign) in 11 lowest reported temperatures of growth, most of all on the nitrides, against 79 K for guessing their median. In 11 temperatures of decomposition, many only bounds and none on Cu or Ni, it was off by 264 K (51%; +264 K), or 135 K (26%; +84 K) with graphite, against 66 K. Those figures count as 650 °C the 2 that didn't grow below that, and the 7 that didn't decompose (1 with graphite)."], "members": [{"member": "C49-TiSi₂(021)", "note": "No temperature can be given in RPBE. With shared crowding, 498 K. The precursor's carbon has no sink in the model's main runs, so any that stays shuts the face, and limits the growth by assumption. A lack of deposition by the precursor alone, or a window's upper end, is therefore no sign that it's stable. In the other limit, if its carbon can also become graphite with no barrier, which may be too easy, the precursor alone first goes on depositing at 200 °C in rev-vdW-DF2. Only bare C atoms and chains become graphite, so any other fragments can jam the face, and delay that by over 100 K. In optB88-vdW the equations couldn't be integrated at some temperatures up to 400 °C, which count as giving no growth.", "rev-vdW-DF2": 473.0, "r²SCAN+rVV10": 523.0, "optB88-vdW": 473.0}, {"member": "C54-TiSi₂(111)", "note": "No temperature can be given in RPBE. The precursor's carbon has no sink in the model's main runs, so any that stays shuts the face, and limits the growth by assumption. A lack of deposition by the precursor alone, or a window's upper end, is therefore no sign that it's stable. In the other limit, if its carbon can also become graphite with no barrier, which may be too easy, the precursor alone first goes on depositing at 200 °C in rev-vdW-DF2. Only bare C atoms and chains become graphite, so any other fragments can jam the face, and delay that by over 100 K. Near or below the simulated amounts of C*, DFT's layers rebuild the face or react, so their saturation is unsure, and a real face may go on reacting.", "rev-vdW-DF2": 473.0, "r²SCAN+rVV10": 523.0, "optB88-vdW": 473.0}, {"member": "C54-TiSi₂(131)", "note": "With shared crowding, 498 K. Any metal from the precursor by itself grows at this compound face's rates, though it would soon cover the face, so such growth may be false. The precursor's carbon has no sink in the model's main runs, so any that stays shuts the face, and limits the growth by assumption. A lack of deposition by the precursor alone, or a window's upper end, is therefore no sign that it's stable. In the other limit, if its carbon can also become graphite with no barrier, which may be too easy, the precursor alone first goes on depositing at 275 °C in rev-vdW-DF2. Only bare C atoms and chains become graphite, so any other fragments can jam the face, and delay that by over 100 K. TiCl3 leaves as fast as its vapour pressure in the model allows at 200 to 225 °C in r²SCAN+rVV10; 225 to 250 °C in optB88-vdW. That rate is an upper bound, and the pressure can be several powers of ten off, so any etching, onset or end of growth there is unsure.", "rev-vdW-DF2": 548.0, "r²SCAN+rVV10": 548.0, "optB88-vdW": 548.0, "RPBE": 598.0}, {"member": "Ti₅Si₃(0001)", "note": "Any metal from the precursor by itself grows at this compound face's rates, though it would soon cover the face, so such growth may be false. The precursor's carbon has no sink in the model's main runs, so any that stays shuts the face, and limits the growth by assumption. A lack of deposition by the precursor alone, or a window's upper end, is therefore no sign that it's stable. In the other limit, if its carbon can also become graphite with no barrier, which may be too easy, the precursor alone first goes on depositing at 425 °C in rev-vdW-DF2. Only bare C atoms and chains become graphite, so any other fragments can jam the face, and delay that by over 100 K. TiCl3 leaves as fast as its vapour pressure in the model allows at 200 °C in r²SCAN+rVV10. That rate is an upper bound, and the pressure can be several powers of ten off, so any etching, onset or end of growth there is unsure. Near or below the simulated amounts of C*, DFT's layers rebuild the face or react, so their saturation is unsure, and a real face may go on reacting.", "rev-vdW-DF2": 698.0, "r²SCAN+rVV10": 723.0, "optB88-vdW": 648.0, "RPBE": 598.0}], "agreement": {"margin": 25.0, "all methods but RPBE": {"on_each_member's_sign": {"agree": 4, "disagree": 0}, "on_each_pair's_order": {"agree": 3, "disagree": 0, "too_close_to_tell": 3}}, "all methods": {"on_each_member's_sign": {"agree": 4, "disagree": 0}, "on_each_pair's_order": {"agree": 2, "disagree": 0, "too_close_to_tell": 4}}, "r²SCAN+rVV10 against rev-vdW-DF2": {"on_each_member's_sign": {"agree": 4, "disagree": 0}, "on_each_pair's_order": {"agree": 3, "disagree": 0, "too_close_to_tell": 3}, "mean_difference": 31.2, "mean_absolute_difference_as_percent_of_the_mean_size": 5.7, "mean_absolute_difference_in_changes_between_members_as_percent_of_their_mean_size": 23.3}, "optB88-vdW against rev-vdW-DF2": {"on_each_member's_sign": {"agree": 4, "disagree": 0}, "on_each_pair's_order": {"agree": 5, "disagree": 0, "too_close_to_tell": 1}, "mean_difference": -12.5, "mean_absolute_difference_as_percent_of_the_mean_size": 2.3, "mean_absolute_difference_in_changes_between_members_as_percent_of_their_mean_size": 20.0}, "RPBE against rev-vdW-DF2": {"on_each_member's_sign": {"agree": 2, "disagree": 0}, "on_each_pair's_order": {"agree": 0, "disagree": 0, "too_close_to_tell": 1}, "mean_difference": -25.0, "mean_absolute_difference_as_percent_of_the_mean_size": 12.0, "mean_absolute_difference_in_changes_between_members_as_percent_of_their_mean_size": 100.0}}}, {"quantity": "the width of the film's window of self-limited growth up to 400 °C, in K (25 for each temperature in it)", "methods_and_checks": ["Our own mean-field simulations of thermal ALD on one face of the film, every 25 °C from 50 to 650 °C, with rate constants from plane-wave DFT: rev-vdW-DF2's structures and vibrations, and each functional's single points. Doses are 10 Pa of the precursor for 2 s and 100 Pa of each co-reactant for 10 s. optB88-vdW is close kin to rev-vdW-DF2, and RPBE has no dispersion, which can give a molecule a false barrier to landing. The model has only the film's own surface and buries free carbon only where a quantity says so, so it can miss the decomposition that ends a real window. It assumes that by-products never return, so that an uphill cycle can run, that a dose of Si or B limits itself, and that just one layer of a compound film can react in a cycle, and mixes freely. It also assumes that H and a co-reactant's own species don't crowd the precursor's, though in DFT's layers they do. Many windows rest on that, so a note gives rev-vdW-DF2's value with shared crowding where it differs. Each cycle has its own list of steps, whose choice can change a carbon-bearing precursor's growth hundreds of times, and decide whether there is any. A full layer can jam, since a step's products need their whole size in it, which can give a false lack of growth. Growth can be very sensitive to those sizes: making one residue 7% smaller cut one cycle's a hundredfold, and giving fragments that differ only in H their own sizes, in place of one, moved some onsets by over 200 K, in several functionals alike. Growth counts as the film's where it's near its composition, the precursor doesn't go on depositing with its residues, and no one foreign solid stays favoured, with over one atom a nm² of its foreign elements on the face, through all the doses (in unlimited growth, the precursor's) of the last cycle, or of most of the last ones where they swing. One usually is after some dose, so a real film may be impure. Growth doesn't count as self-limited where a longer dose of the precursor, or of a co-reactant with Al or Zn, was found to raise the deposit steeply, to several layers. All four functionals put every checked deposition from a halide, a carbonyl or RuO4 too far uphill, by about half of its enthalpy's mean size, so a lack of growth, or etching, may be false even where they agree. This model missed our pass mark against published processes (70% of each outcome right, and temperatures within 50 K, better than guessing their median and 75% in order). So did an earlier version, whose cases guided its changes. It ran at its own doses, on flat faces, and is fitted to no case, but wasn't built blind to any. Growth counted, self-limited or not, at any temperature that the paper tried, unless one foreign solid stayed favoured. The figures are rev-vdW-DF2's. Its new cases are too few for a pass. Of 6 processes that grew the metal, it grew it in 3, but all of those are just old cases with one more dose. In 6 that grew an oxide or a nitride, it grew no metal, but nothing else either. For 7 precursors, its temperatures of decomposition were a mean 219 K from the published ones (42% of the absolute temperature; +162 K with its sign), or 120 K (23%; +40 K) if their carbon can become graphite, against 85 K for guessing their median. Many of the published ones are only upper bounds, and one is disputed. On the old cases, which are no test of the changes, it grew the metal in 19 of the 24 that did (RPBE in 4, and rev-vdW-DF2 in 2 if every adsorbate crowds every other), and wrongly in 3 of the 11 that didn't. It was off by 78 K (16%; +58 K) in 18 lowest reported temperatures of growth, against 47 K for guessing, and by 267 K (50%; +255 K) in 8 of decomposition, or 126 K (24%; +37 K) with graphite, against 86 K. Temperatures outside 50 to 650 °C count as those ends, and without graphite 9 of the 15 precursors didn't decompose below 650 °C. Most of the processes that grew the metal burn the ligands of Ru, Rh or Ir, and none confirms the model's growth from a chloride, or of a silicide or an aluminide. The model also missed our pass mark on published processes for Co, Cu, Ni, Pt, W and four nitrides, with no silicide or aluminide among them. They were listed beforehand, but the model was then changed after runs on closely related cycles, and a few weren't calculated. In rev-vdW-DF2 it grew the metal in 13 of 15 that did (7 if every adsorbate crowds every other, and 4 in RPBE), though two of those were only a Cu precursor's own decomposition. The count stayed at 13 until more of nitrogen's steps were added, which made it 14, but that came after these results had been seen, so the gain is no test. It grew the metal in just 2 of 12 more that had been set aside as poorer tests. It grew a conducting nitride in 2 of 10 that did, and only from 450 °C. Of 28 that gave an oxide, another nitride or nothing, it wrongly grew the conductor in 11 (4 with that crowding), and nothing in 14. With O₂ or O₃ as the only co-reactant, all 12 processes of Co, Cu, Ni and W really gave oxides, but it gave the metal in 7. It was off by a mean 122 K (23% of the absolute temperature; +89 K with its sign) in 11 lowest reported temperatures of growth, most of all on the nitrides, against 79 K for guessing their median. In 11 temperatures of decomposition, many only bounds and none on Cu or Ni, it was off by 264 K (51%; +264 K), or 135 K (26%; +84 K) with graphite, against 66 K. Those figures count as 650 °C the 2 that didn't grow below that, and the 7 that didn't decompose (1 with graphite)."], "members": [{"member": "C49-TiSi₂(021)", "note": "The precursor's carbon has no sink in the model's main runs, so any that stays shuts the face, and limits the growth by assumption. A lack of deposition by the precursor alone, or a window's upper end, is therefore no sign that it's stable. In the other limit, if its carbon can also become graphite with no barrier, which may be too easy, the precursor alone first goes on depositing at 200 °C in rev-vdW-DF2. Only bare C atoms and chains become graphite, so any other fragments can jam the face, and delay that by over 100 K. In optB88-vdW the equations couldn't be integrated at some temperatures up to 400 °C, which count as giving no growth.", "rev-vdW-DF2": 0.0, "optB88-vdW": 0.0, "RPBE": 0.0}, {"member": "C54-TiSi₂(111)", "note": "The precursor's carbon has no sink in the model's main runs, so any that stays shuts the face, and limits the growth by assumption. A lack of deposition by the precursor alone, or a window's upper end, is therefore no sign that it's stable. In the other limit, if its carbon can also become graphite with no barrier, which may be too easy, the precursor alone first goes on depositing at 200 °C in rev-vdW-DF2. Only bare C atoms and chains become graphite, so any other fragments can jam the face, and delay that by over 100 K. TiCl3 leaves as fast as its vapour pressure in the model allows at 200 to 225 °C in r²SCAN+rVV10. That rate is an upper bound, and the pressure can be several powers of ten off, so any etching, onset or end of growth there is unsure. Near or below the simulated amounts of C* and Si*, DFT's layers rebuild the face or react, so their saturation is unsure, and a real face may go on reacting.", "rev-vdW-DF2": 0.0, "optB88-vdW": 0.0, "RPBE": 0.0}, {"member": "C54-TiSi₂(131)", "note": "With shared crowding, 0 K. The precursor's own deposition leaves 25 K of rev-vdW-DF2's window if its carbon can also become graphite with no barrier. At 325 °C rev-vdW-DF2 favours solid C after Ti(CH3)Cl3, by 1.00 eV an atom; and SiC after SiH4, by 0.88 eV an atom. The model keeps such atoms on top, for another dose to remove, so a real film may be less pure, or that solid. Any metal from the precursor by itself grows at this compound face's rates, though it would soon cover the face, so such growth may be false. The precursor's carbon has no sink in the model's main runs, so any that stays shuts the face, and limits the growth by assumption. A lack of deposition by the precursor alone, or a window's upper end, is therefore no sign that it's stable. In the other limit, if its carbon can also become graphite with no barrier, which may be too easy, the precursor alone first goes on depositing at 275 °C in rev-vdW-DF2. Only bare C atoms and chains become graphite, so any other fragments can jam the face, and delay that by over 100 K. That rate is an upper bound, and the pressure can be several powers of ten off, so any etching, onset or end of growth there is unsure. Growth counts as self-limited at 450 to 650 °C in optB88-vdW, though it's unlimited at a lower temperature. Only thresholds tell the two apart, so it may still rise in step with the dose. Growth counts as self-limited at 375 to 400 °C in optB88-vdW, but may not be saturated, since at up to 100 K less the deposit rises steeply with a longer dose. Near or below the simulated amounts of Si*, DFT's layers rebuild the face or react, so their saturation is unsure, and a real face may go on reacting."}, {"member": "Ti₅Si₃(0001)", "note": "Any metal from the precursor by itself grows at this compound face's rates, though it would soon cover the face, so such growth may be false. The precursor's carbon has no sink in the model's main runs, so any that stays shuts the face, and limits the growth by assumption. A lack of deposition by the precursor alone, or a window's upper end, is therefore no sign that it's stable. In the other limit, if its carbon can also become graphite with no barrier, which may be too easy, the precursor alone first goes on depositing at 425 °C in rev-vdW-DF2. Only bare C atoms and chains become graphite, so any other fragments can jam the face, and delay that by over 100 K. TiCl3 leaves as fast as its vapour pressure in the model allows at 200 °C in r²SCAN+rVV10. That rate is an upper bound, and the pressure can be several powers of ten off, so any etching, onset or end of growth there is unsure. Near or below the simulated amounts of C*, DFT's layers rebuild the face or react, so their saturation is unsure, and a real face may go on reacting.", "rev-vdW-DF2": 0.0, "optB88-vdW": 0.0}]}]}